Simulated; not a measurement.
{"film": "amorphous In–Ga–Zn oxide (In:Ga:Zn = 3:1:1)", "defect": "one added F", "series": "Added F atoms in amorphous In–Ga–Zn oxide (In:Ga:Zn = 3:1:1), from site to site", "method": "Plane-wave PAW DFT in our DFT code, at the one k-point (¼, ¼, ¼) and at the film's own fixed lattice. r²SCAN found the structures, with the middle of a smooth cutoff at 330 eV in the searches and then at 540 eV. HSE06, DD-PBE0 and HISS are single points at those structures, at 510 eV. DD-PBE0 has 1/ε∞ = 0.26 of exact exchange, by the film's calculated ε∞, and HISS is a double range-separated hybrid. An even number of electrons was relaxed without spin, and then tested for a lower magnetic state in r²SCAN, but not in the hybrids. \"HSE06, relaxed\" is no single point, but has each structure converged again in HSE06. At each charge DFT relaxed starting structures about the site. Where a first round of those gave a form of the wanted sort, with an even number of electrons, a learned potential proposed more. The lowest form of that sort was taken, which needn't be the lowest in the cell. Where hops were searched, it then settled, step by step, into any lower minimum that it reaches with its charge kept, either over less than 0.2 eV or, if that minimum is no hop away, by a way no higher than its lowest hop. The film wasn't annealed about it. Only the ion F⁻ was searched, between the film's atoms or in the place of an O that it pushes out. The first starts lay within about 3.5 Å of the chosen O, and were followed wherever they relaxed to. A hop moves the defect by over 1.5 Å, or changes which anions are bonded to each other. It keeps its charge all the way, and in r²SCAN has a barrier back of at least 0.15 eV. Ways on which the charge leaves for a band weren't aimed at, and don't count. A move of under 2.5 Å counts only if the ion both loses a metal and gains one. Changing places with an O was hardly searched. A hop may only cross the void that it's in, and leaving that can take several times as much, so the lowest doesn't show how mobile it is. A hop's barrier is r²SCAN's highest saddle over the start, with no zero-point energy or correction for images. Where it has several, those within 0.1 eV of that one were tested too, and some lower ones, as where its prefactor is large. Its rate adds the waiting time over any of them that lengthens the wait by a quarter or more in some method. An untested one may still be the slowest. A rate is along that one way, and counts no time in any minimum but the start. A hop's end may fall further. A single hop may be undone, so these aren't the activation energies of diffusion. Climbing-image nudged elastic bands (NEBs) ran towards the likeliest neighbouring minima. A saddle was sought at each hump, and any that converged was relaxed down both sides, until saddles, or NEBs with no hump, joined the two ends, or a few rounds had run. The lowest hops found are given, with each sort of end in turn. Rates are from harmonic transition-state theory with quantum modes and no thermal expansion, times Skodje and Truhlar's tunnelling factor for a parabolic barrier. A prefactor is one saddle's rate divided by exp(−barrier/kT), so it includes the zero-point energy, which the barrier leaves out. Every method's rate has r²SCAN's prefactor, in which any other mode within 15 cm⁻¹ of zero counts as 15. The modes are the whole cell's, at the lower cutoff. Structures and charges are r²SCAN's. A way that was still unjoined after a few rounds of NEBs was dropped, unless those put it under every joined hop, in which case more were run. In, Ga and Zn count as bonded to O, F or N within 2.65, 2.35 and 2.5 Å, and to Cl within 0.35 more. Two anions are bonded within 2.1 Å, or 2.3 with Cl. A metal's count of O leaves out an added O₂. Its bond to O is broken or made if it passes that length by 0.15 Å on both sides.", "film's_making": "The film is modelled by 8 cubic, periodic and stoichiometric cells of 168 atoms, with no surface and no hydrogen of their own. A learned potential cooled each from a melt, at 10 K/ps from 1,900 to 700 K, at no pressure. r²SCAN relaxed the cells to zero pressure, though a cube keeps a shear stress of about 1 GPa, and aged them: it put a vacancy (neutral, and +2) or a proton at each O, or a hydride beside each metal atom, relaxed, undid that and relaxed again, and kept any form that was over 0.04 eV lower with no O–O or metal–metal bond. A wider search can still find lower ones. A sputtered or ALD film isn't made so, and its structure may differ.", "known_errors": "At 14 sites of seven such defects in two compositions, r²SCAN's search was repeated with about twice the starts and paths. Two, of F and Cl in an O's place, found lower starts and hadn't ended. Of the others' 14 lowest barriers, eight stayed within 0.05 eV, and six fell, by 3 to 23%, so a lower hop is often missed. Converged again in cells four times as large, in r²SCAN at the lower cutoff, 13 barriers moved by 0.06 eV (root mean square; 4% of their mean), and one of them by about 20%. Another, which moves 26 atoms, didn't converge there. At the same structures, 94 r²SCAN barriers, none of them O₂'s, differed in VASP by 0.05 eV (root mean square; 4% of their mean), and the oxide ion's by 9%. Against the RPA at the same structures, 131 barriers of F, Cl, N₂ and the oxide ion differed by 8% in r²SCAN, 4% in HSE06, 5% in DD-PBE0 and 14% in HISS (root mean squares, over their mean of 1.3 eV). These defects' prefactors weren't tested, and nor was the harmonic approximation.", "lab_check": "We know of no measured barrier or rate that is surely this defect's, so these values are unchecked.", "cell": {"atoms": "In42 Ga14 Zn14 O98", "side_Å": 12.97, "film's_density_g/cm³": 6.27}, "site": "cell 8, site 148, an O that was chosen at random, apart from its cell's others", "charges": [{"charge": "−1", "start": {"it_is": "a fluoride ion", "its_anions": [{"atom": "F", "its_metals_(and_how_many_O_each_has)": "In at 2.24 Å (4 O), In at 2.34 Å (5 O), In at 2.47 Å (6 O)", "Bader_charge_e": -0.81}]}, "search": "42 relaxations at neighbouring places, 36 NEBs and 32 saddles, some of which may be the same", "hops": [{"hop": "F moves to another place", "its_move_Å": 2.26, "its_metals": {"kept": "In", "lost": "In2", "gained": "Zn"}, "saddles_on_the_way": 3, "film's_change": {"furthest_move": "F by 2.26 Å", "move_over_0.5_Å": "1 F, 3 O, 1 Ga, 1 Zn and 2 In", "bonds_broken": "2 In–O, 1 Ga–O and 1 Zn–O", "bonds_made": "2 In–O and 2 Ga–O"}, "saddle": {"its_unstable_mode_moves_most": "F", "its_anions": [{"atom": "F", "its_metals_(and_how_many_O_each_has)": "In at 2.15 Å (5 O), Zn at 2.46 Å (3 O), In at 2.49 Å (6 O)", "Bader_charge_e": -0.81}], "atoms_within_3.5_Å_of_the_moving_F_xyz": "F 0.00 0.00 0.00; In -0.14 -0.77 -2.00; Zn 2.19 0.96 0.58; In -0.76 -2.22 0.82; O 0.91 -2.30 -0.72; O 0.93 1.91 1.69; O -1.57 -0.61 2.21; O -1.35 0.94 -2.36; In -1.37 1.41 2.33; O -1.51 -2.44 -1.26; O -1.61 2.63 0.62; O 1.66 -0.28 -2.91; O 3.19 -0.57 1.10", "imaginary_wavenumber_cm⁻¹": 102}, "end": {"it_is": "a fluoride ion", "its_anions": [{"atom": "F", "its_metals_(and_how_many_O_each_has)": "Zn at 2.00 Å (3 O), In at 2.13 Å (5 O)", "Bader_charge_e": -0.8}]}, "end_over_the_start_eV": {"r²SCAN": 0.1, "HSE06": 0.03, "DD-PBE0": 0.04, "HISS": 0.05, "HSE06, relaxed": 0.02}, "barrier_eV": {"r²SCAN": 0.71, "HSE06": 0.74, "DD-PBE0": 0.76, "HISS": 0.88, "HSE06, relaxed": 0.74}, "barrier's_range_across_methods": {"eV": 0.17, "percent_of_their_mean": 22}, "repeats": [{"method": "r²SCAN in VASP 6.6.1, with its usual PAW potentials (In_d, Ga_d, Zn, O and F), at 600 eV and at the same k-point and structures. Where a filled level lies within 0.5 eV of the conduction edge, the lower of a singlet and a triplet is taken. A charged cell's PBEsol start warns of BRMIX, as it begins from neutral atoms.", "barrier_eV": 0.66}], "zero-point_change_eV": -0.04, "other_saddles_that_slow_it": [{"over_r²SCAN's_highest_eV": {"r²SCAN": -0.05, "HSE06": -0.09, "DD-PBE0": -0.09, "HISS": -0.12}, "imaginary_wavenumber_cm⁻¹": 66, "zero-point_change_eV": -0.03, "prefactor_THz": {"100 °C": 9.3, "250 °C": 8.5, "400 °C": 8.1}}, {"over_r²SCAN's_highest_eV": {"r²SCAN": -0.11, "HSE06": -0.16, "DD-PBE0": -0.16, "HISS": -0.21}, "imaginary_wavenumber_cm⁻¹": 94, "zero-point_change_eV": -0.03, "prefactor_THz": {"100 °C": 4.5, "250 °C": 4.1, "400 °C": 4.0}}], "rates": {"100 °C": {"prefactor_THz": 29.0, "log10_of_the_rate_per_second": {"r²SCAN": 3.6, "HSE06": 3.3, "DD-PBE0": 3.1, "HISS": 1.6, "HSE06, relaxed": 3.3}, "range_in_decades": 2.0}, "250 °C": {"prefactor_THz": 25.0, "log10_of_the_rate_per_second": {"r²SCAN": 6.2, "HSE06": 6.0, "DD-PBE0": 5.9, "HISS": 4.8, "HSE06, relaxed": 6.0}, "range_in_decades": 1.3}, "400 °C": {"prefactor_THz": 24.0, "log10_of_the_rate_per_second": {"r²SCAN": 7.6, "HSE06": 7.5, "DD-PBE0": 7.4, "HISS": 6.6, "HSE06, relaxed": 7.5}, "range_in_decades": 1.0}}, "notes": ["Its rates count the other saddles given too, while the barrier and the prefactor beside them are those of r²SCAN's highest alone. A height over it is from single points at both saddles, as the search left them, with spin tested only at a narrow gap. Relaxed HSE06 takes HSE06's."]}, {"hop": "F changes places with an O", "its_move_Å": 2.65, "its_metals": {"kept": "In2", "lost": "In", "gained": "Zn"}, "saddles_on_the_way": 4, "at_the_highest": "a rearrangement on the way", "film's_change": {"furthest_move": "F by 2.65 Å", "move_over_0.5_Å": "1 F, 4 O, 1 In and 1 Zn", "bonds_broken": "1 In–O, 1 Ga–O and 4 Zn–O", "bonds_made": "2 In–O, 1 Ga–O and 2 Zn–O"}, "saddle": {"its_unstable_mode_moves_most": "O", "its_anions": [{"atom": "F", "its_metals_(and_how_many_O_each_has)": "Zn at 2.05 Å (3 O), In at 2.24 Å (5 O), In at 2.31 Å (5 O)", "Bader_charge_e": -0.79}], "moving_O's_metals": "Zn at 1.88 Å (3 O), Zn at 1.93 Å (5 O), In at 2.17 Å (6 O)", "atoms_within_3.5_Å_of_the_moving_O_xyz": "O 0.00 0.00 0.00; Zn 0.98 -1.47 -0.67; Zn -1.88 0.32 -0.24; In 1.32 1.50 0.83; In -1.17 -1.89 1.55; F 1.07 -2.32 1.19; O -2.21 0.12 1.77; O -2.27 -1.75 -0.55; O 2.44 0.01 1.78; O 2.44 1.58 -0.99; O -2.21 2.34 -0.36; O 0.32 1.78 2.71; O 2.89 -1.24 -0.86; O -2.54 0.34 -2.24; In -0.79 0.98 -3.18; O 0.73 -0.33 -3.39", "imaginary_wavenumber_cm⁻¹": 76}, "end": {"it_is": "a fluoride ion", "its_anions": [{"atom": "F", "its_metals_(and_how_many_O_each_has)": "Zn at 1.99 Å (3 O), In at 2.21 Å (5 O), In at 2.28 Å (5 O)", "Bader_charge_e": -0.79}]}, "end_over_the_start_eV": {"r²SCAN": 0.58, "HSE06": 0.68, "DD-PBE0": 0.69, "HISS": 0.8, "HSE06, relaxed": 0.69}, "barrier_eV": {"r²SCAN": 1.34, "HSE06": 1.47, "DD-PBE0": 1.48, "HISS": 1.63, "HSE06, relaxed": 1.47}, "barrier's_range_across_methods": {"eV": 0.29, "percent_of_their_mean": 20}, "zero-point_change_eV": -0.03, "rates": {"100 °C": {"prefactor_THz": 5.3, "log10_of_the_rate_per_second": {"r²SCAN": -5.3, "HSE06": -7.1, "DD-PBE0": -7.2, "HISS": -9.2, "HSE06, relaxed": -7.1}, "range_in_decades": 3.9}, "250 °C": {"prefactor_THz": 4.8, "log10_of_the_rate_per_second": {"r²SCAN": -0.2, "HSE06": -1.4, "DD-PBE0": -1.6, "HISS": -3.0, "HSE06, relaxed": -1.5}, "range_in_decades": 2.8}, "400 °C": {"prefactor_THz": 4.5, "log10_of_the_rate_per_second": {"r²SCAN": 2.7, "HSE06": 1.7, "DD-PBE0": 1.6, "HISS": 0.5, "HSE06, relaxed": 1.7}, "range_in_decades": 2.2}}}], "barriers_of_the_other_hops_that_were_found,_in_r²SCAN_at_the_lower_cutoff_eV": [1.47, 1.52, 1.62, 1.88, 2.88], "notes": ["While its hops were searched, it settled 0.05 eV under the first search's lowest form, in r²SCAN, and they start from there."]}], "note_on_the_runs": "A run of rough relaxations has up to four, with the time of all and the steps of the longest.", "run_times": ["rough r²SCAN relaxations of a search, in our DFT code, 12 runs (169 atoms): 172 to 1,328 s each on 4 vCPUs (AMD EPYC, Intel Xeon).", "rough r²SCAN bands, with their saddles and descents, in our DFT code, 36 runs (169 atoms): 335 to 7,843 s each on 4 vCPUs (AMD EPYC, Intel Xeon).", "r²SCAN saddle search and single point, in our DFT code, 2 runs (169 atoms): 374 to 459 s each on 8 vCPUs (Intel Xeon).", "single points in HSE06, DD-PBE0, HISS, with the search for lower states, in our DFT code, 3 runs (169 atoms): 43 to 63 s each on one H100.", "HSE06 saddle search and single point, in our DFT code (169 atoms): 31 s on one H100.", "r²SCAN relaxation and single point, in our DFT code, 2 runs (169 atoms): 165 to 349 s each on 8 vCPUs (AMD EPYC, Intel Xeon).", "HSE06 relaxation and single point, in our DFT code, 2 runs (169 atoms): 31 to 34 s each on one H100.", "the whole cell's rough r²SCAN force constants, by finite differences, in our DFT code, 5 runs (169 atoms): 200 to 235 s each on one H100.", "single points in HSE06, DD-PBE0, HISS, with the search for lower states, in our DFT code (169 atoms): 1,213 s on 16 vCPUs (Intel Xeon).", "HSE06 saddle search and single point, in our DFT code (169 atoms): 1,772 s on 16 vCPUs (Intel Xeon).", "single points in r²SCAN, HSE06, DD-PBE0, HISS, with the search for lower states, in our DFT code, 3 runs (169 atoms): 43 to 61 s each on one H100."]}